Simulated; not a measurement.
{"material": "P6/mmm LaZn₅(0001) on R-3 La₄Ti₃O₁₂(0001)", "family": "metals on semiconductors and insulators", "design": {"substrate": "La4Ti3O12", "film": "LaZn5", "fit": 1}, "method": "One abrupt interface between two stoichiometric slabs in vacuum, at 0 K, with the film strained to the substrate. Indices are on the axes of each space group's standard setting. Each crystal was relaxed beforehand in r²SCAN+rVV10 in VASP. The learned potential PET-MAD ranked its faces and endings, and with D3 chose the arrangement, and but for magnetic metals and some other magnets set the film's thinning and inner displacements and each slab's far face, which DFT holds as they are. r²SCAN+rVV10 in our DFT code (PAW, 480 eV, dipole correction) relaxed up to 6 Å on each side of the interface, and the same atoms of each slab alone, for up to three pairs of endings. The values are those of the pair with the highest work of separation less the cost of its two cuts, which is the potential's less what the bare slabs gain in DFT. Band edges are those of the unstrained bulk crystals in HSE06, plus any spin–orbit shift from r²SCAN in VASP, lined up by the atoms' potentials in each slab's middle, and followed to the interface along any field there.", "check_against_measurements": {"summary": "The barriers were compared with published measurements on 249 pairs, whatever face was measured and with a pair's two barriers related by its measured gap, and were 0.45 eV off for electrons and 0.53 for holes (root mean square), with the largest misses on wide gaps. Their differences between two substrates under one metal beat predicting none, though for electrons only narrowly without the gaps of over 5 eV, but those between two metals on one substrate didn't: they were 0.44 eV off against 0.38, though 70% of those measured at 0.2 eV or more had the right sign. The works were compared with those of 62 pairs, mostly from liquid drops on ceramics or glass and then raised by 28% (the median by which the solid metals' calculated surface energies exceed their liquids' measured surface tensions), and were 0.76 J/m² too high on average, most of all on nitrides, SiC and diamond, and their differences were worse than predicting none (1.04 against 0.54 J/m²). The dipole is unchecked. Where two metals' barriers were calculated to differ by 0.65 eV or more, the measured difference was typically a third of that, so a ranking of metals is the calculation's, and may not hold in real contacts. The 25 electron barriers that were calculated at 0.6 eV or less, with 1.5 eV or more for holes, were 0.5 eV too low on average. About a fifth of the library was added after this comparison: most of its magnets, ordered alloys and semimetals, every crystal of over 24 atoms, and those with Pr, Nd or a noble gas. Eleven electron barriers with those metals, seven of them Cr's, were then 0.77 eV off, or 0.43 without Cr on BN, which was 2.2 eV too low. Three more were stopped unfinished.", "properties": {"electron barrier": {"bar": "missed, with an error in a change of substrate of 0.63 eV, against a bar of 0.40 and 1.31 for predicting no change", "least_change_taken_as_resolved": "0.65 eV"}, "hole barrier": {"bar": "missed, with an error in a change of substrate of 0.80 eV, against a bar of 0.40 and 1.71 for predicting no change", "least_change_taken_as_resolved": "0.8 eV"}}, "failed": {"a barrier's change between two metals on one substrate": "an error of 0.44 eV, against a bar of 0.40 and 0.38 for predicting no change", "work of separation": "an error in a change of 1.04 J/m², against a bar of 0.45 and 0.54 for predicting no change"}}, "known_limit": "Against measurements of liquid metals on crystals with a gap, this method's works of separation did worse than predicting no change. They are those of ideal, clean faces, and can be many times the measured ones, above all on diamond, SiC and nitrides. Our DFT code often warns that a k-mesh, which is shifted off Γ, lacks the crystal's symmetry. For 107 bulk crystals with that warning, the HSE06 gaps were within 0.1 eV of VASP's. Its effect on the slabs is untested.", "warnings": ["Nothing tests how far the two crystals would react in time, or whether this interface could be grown. Other faces, endings or oxygen contents can give very different values."], "caution": "Some of these results are doubtful; see the notes after them.", "substrate": {"formula": "La4Ti3O12", "space_group": "R-3", "lattice_lengths_A": [5.55, 5.55, 26.082], "face": "(0001)", "cells_in_the_ending": 1, "outer_planes_before_relaxing": "La, O₃ at 0.3 Å, Ti at 1.1 Å, LaO₃ at 2.4 Å", "on_the_relaxed_bare_face": "each element's outermost atom lies at a depth of 0.0 Å for La, 0.0 Å for O and 0.8 Å for Ti", "hse06_gap_eV": 4.5, "r2scan_rvv10_gap_without_spin_orbit_coupling_eV": 3.38, "spin_orbit_coupling_included": true, "bare_ionisation_energy_eV": 6.13, "bare_electron_affinity_eV": 1.64}, "film": {"formula": "LaZn5", "space_group": "P6/mmm", "lattice_lengths_A": [5.41, 5.41, 4.183], "face": "(0001)", "cells_in_the_ending": 1, "outer_planes_before_relaxing": "Zn₃, LaZn₂ at 2.1 Å", "on_the_relaxed_bare_face": "each element's outermost atom lies at a depth of 0.0 Å for Zn and 1.9 Å for La", "note": "The lattice lengths are the unstrained crystal's, and the bare levels the strained film's.", "bare_work_function_eV": 4.48}, "fit": "1 cell of LaZn₅(0001) on 1 of La₄Ti₃O₁₂(0001), with [2-1-10] along [1-210], in 26.7 Å² and 75 atoms; the film is strained by +2.6% and +2.6% in the plane and −2.4% along its normal", "values": {"electron_barrier_eV": 0.41, "hole_barrier_eV": 4.08, "work_of_separation_J_per_m2": 1.51, "shortest_distance_across_A": 2.06, "interface_dipole_eV": 2.43}, "standard_errors": {"electron_barrier_eV": 0.2, "hole_barrier_eV": 0.2, "interface_dipole_eV": 0.2}, "definitions": {"electron_barrier_eV": "The substrate's conduction edge less the Fermi level.", "hole_barrier_eV": "The Fermi level less the substrate's valence edge.", "work_of_separation_J_per_m2": "The energy to part the interface into two relaxed slabs, with the film still strained.", "shortest_distance_across_A": "The shortest distance between an atom of the substrate and one of the film.", "interface_dipole_eV": "How far joining raises the film's levels against the substrate's, from where a common vacuum level puts them.", "standard_errors": "Rough allowances for tied endings, a field in a slab, charge in r²SCAN's bands or a semimetal's gap on the k-mesh. They aren't statistical, and leave out the method's own error."}, "search": ["the learned potential PET-MAD, with D3's dispersion, relaxed 32 placings of 2 pairs of endings, and has a work of separation of 1.47 J/m² for this one", "La₄Ti₃O₁₂ ends, before relaxing and in one cell of its face, in La, O₃ at 0.3 Å, Ti at 1.1 Å, LaO₃ at 2.4 Å", "LaZn₅ ends, before relaxing and in one cell of its face, in Zn₃, LaZn₂ at 2.1 Å"], "other_endings": ["in the same DFT with LaZn₅ ending in LaZn₂, Zn₃ at 2.1 Å, which ranks 0.18 J/m² behind: electron barrier 0.37 eV, hole barrier 4.12 eV, dipole +1.75 eV and work of separation 1.33 J/m², with a bare work function of 3.76 eV for LaZn₅ and La–O nearest across (its joined cell's furthest atom, of La, moved 0.78 Å; less sure, for charge in r²SCAN's own bands)"], "bonding": "shortest distance across 2.06 Å (Zn–O, the film's atom first); contacts within 1.17 times their covalent radii and 0.7 Å of both atoms' shortest: Zn–O 11.2 per nm² at 2.06–2.07 Å, La–La 3.7 per nm² at 3.96 Å", "structure": {"cell_A": [[5.55, 0.0, 0.0], [-2.775, 4.806, 0.0], [0.0, 0.0, 50.4]], "symbols": "La O O O Ti La O O O Ti O O O La Ti O O O La La O O O Ti La O O O Ti O O O La Ti O O O La La O O O Ti La O O O Ti O O O La Ti O O O La La Zn Zn Zn Zn Zn La Zn Zn Zn Zn Zn La Zn Zn Zn Zn Zn", "substrate_atoms": 57, "positions_from_the_learned_potential_A": [[-0.0, 3.21, 7.19], [3.93, 0.42, 7.22], [1.17, 1.2, 7.23], [3.22, 3.19, 7.23], [2.77, 1.6, 8.0], [5.55, 0.0, 9.13], [1.53, 2.73, 9.34], [-1.19, 2.11, 9.34], [-0.36, 4.77, 9.34], [0.0, 3.2, 10.48], [-1.54, 3.71, 11.53], [1.22, 4.29, 11.52], [0.34, 1.61, 11.53], [2.77, 1.6, 11.63], [2.77, 4.81, 12.81], [4.31, 1.14, 13.63], [1.6, 0.5, 13.63], [2.41, 3.17, 13.63], [0.0, 3.2, 13.93], [2.77, 1.6, 15.63], [-1.54, 3.67, 15.93], [1.17, 4.3, 15.93], [0.37, 1.64, 15.93], [0.0, 0.0, 16.75], [-0.0, 3.2, 17.93], [4.32, 1.08, 18.05], [1.55, 0.52, 18.05], [2.45, 3.2, 18.05], [2.77, 1.6, 19.13], [1.23, 2.12, 20.21], [4.0, 2.68, 20.21], [3.1, 0.0, 20.21], [0.0, 0.0, 20.32], [-0.0, 3.2, 21.51], [-1.24, 4.34, 22.32], [1.6, 3.71, 22.32], [-0.37, 1.57, 22.32], [2.77, 1.6, 22.62], [-2.77, 4.81, 24.32], [1.24, 2.07, 24.62], [3.95, 2.7, 24.62], [3.14, 0.04, 24.62], [0.0, 3.2, 25.44], [2.78, 1.6, 26.56], [-1.23, 4.27, 26.76], [1.54, 3.73, 26.76], [-0.31, 1.61, 26.76], [-2.77, 4.8, 27.78], [4.03, 0.51, 28.94], [1.21, 1.06, 28.94], [3.09, 3.23, 28.94], [0.0, 3.2, 29.06], [2.78, 1.6, 30.16], [1.57, 2.7, 31.06], [4.33, 2.1, 31.06], [2.43, 0.01, 31.06], [-2.77, 4.8, 31.12], [-2.77, 4.81, 43.11], [0.0, 3.2, 43.21], [2.78, 1.6, 43.2], [0.0, 4.81, 41.16], [1.39, 2.4, 41.16], [-1.38, 2.4, 41.15], [0.0, 0.0, 39.11], [0.01, 3.2, 39.13], [2.78, 1.6, 39.13], [0.0, 4.81, 37.1], [1.39, 2.4, 37.1], [-1.39, 2.4, 37.1], [0.0, 0.0, 35.11], [0.0, 3.2, 35.12], [2.78, 1.6, 35.1], [-0.06, 4.79, 33.15], [1.41, 2.47, 33.15], [-1.34, 2.36, 33.15]], "relaxed_positions_A": [[0.0, 3.21, 7.19], [3.93, 0.42, 7.22], [1.17, 1.2, 7.23], [3.22, 3.19, 7.23], [2.77, 1.6, 8.0], [5.55, 0.0, 9.13], [1.53, 2.73, 9.34], [-1.19, 2.11, 9.34], [-0.36, 4.77, 9.34], [0.0, 3.2, 10.48], [-1.54, 3.71, 11.53], [1.22, 4.29, 11.52], [0.34, 1.61, 11.53], [2.77, 1.6, 11.63], [2.77, 4.81, 12.81], [4.31, 1.14, 13.63], [1.6, 0.5, 13.63], [2.41, 3.17, 13.63], [0.0, 3.2, 13.93], [2.77, 1.6, 15.63], [-1.54, 3.67, 15.93], [1.17, 4.3, 15.93], [0.37, 1.64, 15.93], [0.0, 0.0, 16.75], [0.0, 3.2, 17.93], [4.32, 1.08, 18.05], [1.55, 0.52, 18.05], [2.45, 3.2, 18.05], [2.77, 1.6, 19.13], [1.23, 2.12, 20.21], [4.0, 2.68, 20.21], [3.1, 0.0, 20.21], [0.0, 0.0, 20.32], [0.0, 3.2, 21.51], [-1.24, 4.34, 22.32], [1.6, 3.71, 22.32], [-0.37, 1.57, 22.32], [2.77, 1.6, 22.62], [-2.77, 4.81, 24.32], [1.24, 2.07, 24.62], [3.95, 2.7, 24.62], [3.14, 0.04, 24.62], [0.0, 3.2, 25.44], [2.78, 1.6, 26.61], [-1.23, 4.28, 26.75], [1.54, 3.73, 26.74], [-0.32, 1.61, 26.74], [-2.77, 4.81, 27.78], [4.02, 0.52, 28.92], [1.22, 1.07, 28.92], [3.09, 3.21, 28.92], [0.0, 3.2, 29.08], [2.78, 1.6, 30.15], [1.56, 2.68, 31.08], [4.32, 2.12, 31.08], [2.46, 0.01, 31.08], [-2.77, 4.81, 31.18], [-2.77, 4.8, 43.16], [0.0, 3.2, 43.26], [2.78, 1.6, 43.25], [-0.0, 4.8, 41.21], [1.39, 2.39, 41.21], [-1.38, 2.4, 41.2], [0.0, -0.0, 39.16], [0.01, 3.2, 39.18], [2.78, 1.6, 39.18], [0.0, 4.81, 37.13], [1.39, 2.4, 37.12], [-1.39, 2.4, 37.13], [0.0, -0.0, 35.13], [-0.0, 3.21, 35.12], [2.79, 1.6, 35.09], [-0.05, 4.79, 33.13], [1.4, 2.46, 33.13], [-1.34, 2.36, 33.13]], "largest_force_eV_per_A": 0.023}, "notes_on_the_results": {"warnings": ["The Fermi level has reached r²SCAN's own conduction band, whose carriers hold it back, so the barriers are less sure. The edges are read just behind the relaxed atoms."]}, "run_times": ["structure search with the learned potential PET-MAD and D3 (75 atoms): 223 s on 16 vCPUs (AMD EPYC).", "r²SCAN+rVV10 potentials and edges of a bulk crystal in our DFT code (19 atoms): 8 s on 16 vCPUs (AMD EPYC).", "HSE06 band edges of a bulk crystal in our DFT code (19 atoms): 15 s on 60 vCPUs (AMD EPYC).", "r²SCAN+rVV10 relaxation of a slab in our DFT code, 5 runs (18 to 75 atoms): 31 to 209 s each on 16 vCPUs (AMD EPYC).", "r²SCAN+rVV10 single point of a slab in our DFT code, 5 runs (18 to 75 atoms): 22 to 223 s each on 16 vCPUs (AMD EPYC)."]}